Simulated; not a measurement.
{"formula": "FrRu(SO4)2", "space_group": "C2/m", "property": "orbital make-up of the electronic states", "method": {"name": "r²SCAN, with Löwdin's projections of the states", "program": "our DFT code", "known_error": "In our tests on 61 crystals, our DFT code and VASP agreed within 0.05 eV on a centre and 1 point on a share nine times in ten, but another choice of orbitals often changes a share by 10 to 60% of itself, and typically moves a centre by 0.1 eV, or by 0.3 for an early metal's d and 0.7 for a metal's p."}, "notes": ["Our DFT code projects the states on free atoms' orbitals, made orthogonal by Löwdin's method, and our own script averages over energy, so counts and shares are approximate.", "A shell's centre is the mean energy of the middle 80% of its filled states, over all its element's atoms, and its marks are the means around their 10% and 90% points. Its count includes its share of the bonds, so a formally empty shell has one too.", "What a shell has below the lowest energy that is counted, as in the 2s bands of N, O and F, is left out, so its count can be short.", "Energies are from the valence-band top, and states are counted down to −12 eV. A shell may have gaps between its marks, so its centre is a mean and needn't be a level. Weight in a distant band can pull a mark far out, and the centre too.", "The shares of the highest filled and the lowest empty state are means over any states that are degenerate with them. Those within 0.3 eV can differ, since a flatter band nearby can outweigh that state.", "The rest of the states lies in shells that aren't named, such as most elements' outer s, or in no orbital, as between the atoms. Most metals' empty p shells aren't projected on, so their neighbours' counts and shares take in part of that weight.", "The values leave out spin–orbit coupling.", "The remaining notes are on the crystal's structure and ground state.", "Nearly all the compounds of Fr from which the hull is built are copies of like elements' compounds, so a missing competing phase is likelier than usual.", "The magnetic orders were compared without spin–orbit coupling, which is strong on Ru, and can change which is lowest.", "r²SCAN can choose the wrong magnetic order, or give one to a crystal that really has none."], "caution": "The crystal's structure or ground state is in some doubt; see the notes after the results.", "structure": {"cell": {"a": 8.191, "b": 5.226, "c": 8.845, "beta": 96.39}, "sites": [["Fr", "2a", 0, 0, 0], ["Ru", "2c", 0, 0, 0.5], ["S", "4i", 0.3802, 0, 0.6738], ["O", "4i", 0.2535, 0, 0.5427], ["O", "4i", 0.3208, 0, 0.8221], ["O", "8j", 0.0098, 0.2699, 0.3359]], "relaxed_in": "r²SCAN", "starting_structure": "a guess, made by putting other elements into another crystal's structure, with its cell estimated from like compounds, by learned potentials and a fit to DFT's volumes"}, "values": {"filled_shells": {"Ru 4d": {"electrons_per_atom": 6.2, "centre_eV": -2.3, "lower_mark_eV": -7.9, "upper_mark_eV": -0.3}, "S 3p": {"electrons_per_atom": 1.2, "centre_eV": -8.26, "lower_mark_eV": -9.3, "upper_mark_eV": -4.9}, "O 2p": {"electrons_per_atom": 4.9, "centre_eV": -5.09, "lower_mark_eV": -9.2, "upper_mark_eV": -2.6}}, "shares_within_0.3_eV_of_the_valence_band_top_percent": {"Ru 4d": 72, "O 2p": 25, "S 3p": 1, "the rest": 2}, "shares_within_0.3_eV_of_the_conduction_band_bottom_percent": {"Ru 4d": 78, "O 2p": 19, "S 3p": 1, "the rest": 2}, "shares_of_the_highest_filled_state_percent": {"Ru 4d": 68, "O 2p": 30, "the rest": 2}, "shares_of_the_lowest_empty_state_percent": {"Ru 4d": 78, "O 2p": 19, "S 3p": 1, "the rest": 2}}, "ground_state": {"method": "r²SCAN", "program": "our DFT code", "energy_above_hull_meV_per_atom": 0, "magnetic_order": "antiferromagnetic"}, "notes_on_the_results": {"notes": ["The remaining notes are on the crystal's structure and ground state.", "Without a U, the gap in r²SCAN of a compound with moments on an open d shell can be several times too narrow."]}, "run_times": {"this_property": ["Our DFT code, r²SCAN single point with density of states (24 atoms, 96 k-points, 588-point k-mesh for the density of states, spin-polarised): 7.3 min on 16 vCPUs (Intel Xeon)."]}}